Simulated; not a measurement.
{"what": "the Ga 2p XPS line, atom by atom", "series": ["the Ga 2p line in this stack, by the atom's bonds and depth, with typical atoms of the commonest and the most unlike bondings"], "stack": "amorphous HfO₂ on amorphous InGaZn₄O₇", "model": "The clean cell has 263 atoms and is 11.0 × 11.0 Å in the plane. It repeats 14 Å of amorphous InGaZn₄O₇ and 12 Å of amorphous HfO₂, with no vacuum. The periodic stack has 14 Å of amorphous InGaZn₄O₇ and 12 Å of amorphous HfO₂, with two abrupt interfaces and no hydrogen. Both glasses were melted and quenched together, with walls to keep their cations from mixing, on the learned potential NEP89, and then annealed on the learned potential PET-MAD, while a restraint kept the layers from polarising along the normal. This one was chosen from 10 that r²SCAN relaxed, by their energies, gaps, built-in fields and odd coordinations. r²SCAN aged it by keeping whichever of 560 local disturbances lowered it, and relaxed its atoms and its period at a fixed area. It is one model of many possible local structures.", "method": "XPS binding energies by ΔSCF in VASP 6.6.1, with plane waves to 420 eV and PAW potentials, in the screened hybrid HSE06, the meta-GGA r²SCAN and the GGA PBEsol, each self-consistent. A binding energy is the total energy with one core electron taken from one atom, less the ground state's, with the atoms held. The valence electrons relax about the hole. The hole is spherical and has no spin, and the other core electrons are frozen, so there are no multiplets, spin–orbit splittings, satellites or widths. The structures were relaxed beforehand in our DFT code's HSE06. The runs have the one k-point (¼, ¼, ¼). The electron leaves the cell, and the hole's periodic images are removed by this study's own solution of Komsa and Pasquarello's model, with the layers' calculated optical permittivities. That leaves a lone hole at its nearest interface, with the thick layer on each side going on for ever, and with any layer of under 8.5 Å between them as it is. No layer has free carriers. The PAW files are Ga_d, Hf_sv_GW, In_d, O and Zn. VASP's warning from BRMIX comes once, as a charged cell's run starts from neutral atoms' densities, and is harmless there. Where mixing didn't settle, a run went on by direct minimisation, and any error from FEXCP is that first try's.", "known_errors": "Against measurements, this study's HSE06 values (r²SCAN's at metals) were off on average by 0.32 eV (28.4%) in 55 shifts of atoms at interfaces or defects (with the right sign in 50 of the 51 of 0.3 eV or more), 0.33 eV (12.1%) in 16 shifts between layers (with the right sign in 16 of the 16 of 0.3 eV or more) and 0.42 eV (42% of a typical shift of 1 eV) in 38 lines counted from another element's or from a metal's Fermi level. Our marks are 25% with nine right signs in ten for each of the first two groups, and 0.5 eV for the third. By those, the first misses. Without GeO₂'s values, whose miss led us to change Ge's PAW file, the first group was 0.29 eV (26.6%) off, and the first misses. 49 more measured values have no calculated one. A measured peak's assignment to a bonding is itself often inferred, and some were measured on another shell, as Ga's and Ge's 3d. Of the shifts in the first two groups, Ga's 6 were 0.39 eV (55%) off, too small. As a test of the frozen core, HSE06's shifts between gas molecules were set against all-electron ΔSCF in PySCF: Ga 2p was, on average over 2 shifts, 0.08 eV (5%) too large. In r²SCAN, a cell of twice the area moved six shifts in three clean stacks by up to 0.04 eV (4% of a shift of 1 eV), and a 4 × 4 mesh of k-points by up to 0.01. A shift between two layers includes this model's interface dipole. Its error can only be judged from the band offsets, which have the functional's own error too.", "conventions": "A shift is positive where the binding energy is higher, and counts from a layer's mean line in the clean stack: Ga 2p from that of the amorphous InGaZn₄O₇. A mean line is that of the layer's regular inner atoms, with their mean initial state and the mean screening of up to three of them. A shift's initial-state part is that of the core's Kohn–Sham level in the ground state, and its final-state part is the rest, which comes from how the hole is screened. Where both layers have an element, each atom's shift counts from the layer in which it lies. No shift between the two layers is given, since this model's interface dipole is probably far from a real stack's. Each binding energy is calculated as a difference from the same line in a gas. A shift uses no measured value. The valence edge of amorphous InGaZn₄O₇ is its bulk's, at the layer's middle in the clean stack, in each functional's own bands, and a crystal's includes spin–orbit coupling. Its distance from this cell's last filled level is our DFT code's, with r²SCAN's for PBEsol. A measurement from the Fermi level is higher by that level's height over the edge. An IAO charge is an atom's charge in our DFT code's intrinsic atomic orbitals, in HSE06, without the hole. Atoms keep their numbers in the clean stack. A depth counts from the plane that divides two layers, which an interface's own atoms can lie on either side of. Interface 1 is amorphous InGaZn₄O₇ under amorphous HfO₂. Interface 2 is amorphous InGaZn₄O₇ over amorphous HfO₂.", "mean_lines": [{"line": "Ga 2p", "layer": "amorphous InGaZn₄O₇", "inner_atoms": 8, "of_which_a_hole_counts_in_the_mean": 3, "shift_eV": "the zero", "Ga 2p binding energy from the valence edge of amorphous InGaZn₄O₇, less that of gaseous GaCl₃ from the vacuum, eV": {"HSE06": -11.08, "r²SCAN": -10.32, "PBEsol": -10.09}, "standard_deviation_of_their_initial_state_shifts_in_PBEsol_eV": 0.18, "slope_of_the_layer's_initial_state_shifts_along_z_in_PBEsol_eV_per_nm": -0.12, "part of the line that is screening by the other layers, in the continuum model, eV": -0.01}], "atoms_with_a_hole": [{"atom": "Ga4", "place": "5.9 Å into the amorphous InGaZn₄O₇ from interface 1", "bonds_angstrom": {"O100": 1.863, "O132": 1.914, "O79": 1.947, "O143": 1.989, "O106": 2.001}, "iao_charge": 0.98, "Ga 2p shift, eV": {"HSE06": 0.0, "r²SCAN": 0.0, "PBEsol": -0.04}, "parts_of_PBEsol's_shift_eV": {"initial_state": -0.08, "final_state": 0.04}}, {"atom": "Ga9", "place": "1.8 Å into the amorphous InGaZn₄O₇ from interface 1", "bonds_angstrom": {"O92": 1.844, "O122": 1.855, "O91": 1.86, "O83": 1.935, "O241": 2.257}, "iao_charge": 0.96, "Ga 2p shift, eV": {"HSE06": -0.46, "r²SCAN": -0.44, "PBEsol": -0.4}, "parts_of_PBEsol's_shift_eV": {"initial_state": -0.39, "final_state": -0.01}}, {"atom": "Ga6", "place": "0.5 Å into the amorphous InGaZn₄O₇ from interface 1", "bonds_angstrom": {"O131": 1.835, "O142": 1.849, "O201": 1.855, "O104": 1.891}, "iao_charge": 0.95, "Ga 2p shift, eV": {"HSE06": -0.24, "r²SCAN": -0.2, "PBEsol": -0.18}, "parts_of_PBEsol's_shift_eV": {"initial_state": -0.17, "final_state": -0.01}}, {"atom": "Ga1", "place": "5.2 Å into the amorphous InGaZn₄O₇ from interface 2", "bonds_angstrom": {"O93": 1.791, "O204": 1.865, "O79": 1.872, "O221": 1.938}, "iao_charge": 1.02, "Ga 2p shift, eV": {"HSE06": 0.18, "r²SCAN": 0.16, "PBEsol": 0.16}, "parts_of_PBEsol's_shift_eV": {"initial_state": 0.18, "final_state": -0.02}}, {"atom": "Ga10", "place": "7.0 Å into the amorphous InGaZn₄O₇ from interface 2", "bonds_angstrom": {"O109": 1.825, "O74": 1.83, "O235": 1.882, "O216": 1.923}, "iao_charge": 0.99, "Ga 2p shift, eV": {"HSE06": -0.05, "r²SCAN": -0.06, "PBEsol": -0.05}, "parts_of_PBEsol's_shift_eV": {"initial_state": -0.02, "final_state": -0.03}}], "agreement_of_the_functionals_on_those_shifts": {"margin": 0.1, "all methods": {"on_each_atom's_sign": {"agree": 3, "disagree": 0, "too_close_to_tell": 2}, "on_each_pair's_order": {"agree": 9, "disagree": 0, "too_close_to_tell": 1}}, "r²SCAN against HSE06": {"on_each_atom's_sign": {"agree": 3, "disagree": 0, "too_close_to_tell": 2}, "on_each_pair's_order": {"agree": 9, "disagree": 0, "too_close_to_tell": 1}, "mean_difference": 0.006, "mean_absolute_difference_as_percent_of_the_mean_size": 9.7, "mean_absolute_difference_in_changes_between_atoms_as_percent_of_their_mean_size": 9.9}, "PBEsol against HSE06": {"on_each_atom's_sign": {"agree": 3, "disagree": 0, "too_close_to_tell": 2}, "on_each_pair's_order": {"agree": 9, "disagree": 0, "too_close_to_tell": 1}, "mean_difference": 0.012, "mean_absolute_difference_as_percent_of_the_mean_size": 19.4, "mean_absolute_difference_in_changes_between_atoms_as_percent_of_their_mean_size": 18.4}}, "PBEsol's initial-state shifts of all the Ga atoms, with no hole": [{"layer": "amorphous InGaZn₄O₇", "bonded_to": "four O", "atoms": 9, "mean_eV": -0.03, "range_eV": [-0.37, 0.26]}, {"layer": "amorphous InGaZn₄O₇", "bonded_to": "five O", "atoms": 2, "mean_eV": -0.23, "range_eV": [-0.39, -0.08]}], "median minutes for one hole on 32 CPUs, with each functional starting from the last one's orbitals": {"PBEsol": 7.7, "r²SCAN": 6.8, "HSE06": 68.8}, "run_times": ["single points of the ground state in VASP, in PBEsol, then r²SCAN, then HSE06 (263 atoms): 6,777 s on 32 vCPUs (AMD EPYC).", "single points with a core hole in VASP, in PBEsol, then r²SCAN, then HSE06, 5 runs (263 atoms): 4,357 to 5,528 s each on 32 vCPUs (AMD EPYC, Intel Xeon)."]}